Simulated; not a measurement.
{"series": "Wet etching by F⁻ with NH₄⁺, with 3 further water molecules: Si–H, with H or F on the centre", "what_changes": "the number of F groups on the centre", "about": "These values are gathered from the members' own records, and the series may have further members that aren't given here. A pair of members is compared in the methods that have both. The methods disagree on it if two put it in opposite orders, each by more than any stated margin, and it's otherwise too close to tell if one is within that margin. Signs are counted likewise. A percentage is null where the mean size is within the margin. Agreement between methods doesn't show that they're right.", "quantities": [{"quantity": "the free-energy barrier at 25 °C, in kJ/mol, as the largest rise from the separate reactants, their complex or an intermediate", "methods_and_checks": ["Each cluster is a free molecule, whose name gives the bond that breaks after a dash, or as atoms 1 and 2 of its SMILES, and one step's rate isn't a film's etch rate. The functionals' values are def2-TZVPD single points by PySCF 2.15.1, in SMD water unless another continuum is named, on B3LYP-D4's structures, which a learned potential proposed, and with B3LYP-D4's vibrations. Any CCSD(T) is Psi4 1.11's DLPNO, with MP2's correction to the basis limit and ωB97M-V's solvation. The separate reactants are the cluster alone, and the etchant with its waters, each at 1 mol/L but for water, which is pure. Every method's barrier is along the path whose top is the lowest found by ωB97M-V, though it may start from a minimum beside that path, and every method's highest free energy is on that same path, which needn't be the lowest by the other methods. These calculations missed their check against measurements. ωB97M-V's barriers are 13 kJ/mol (17%) off on average for molecules in water, and order 49 of 53 clearly different pairs rightly, but its differences are about as far off as the measured ones are large. Against films' etch rates it's 27 kJ/mol (30%) off for Si, Ge and their compounds, and 44 (54%) too low for metals' oxides. It orders only 24 of 35 clear pairs of films rightly, and wrongly makes nitride faster than silica in dilute HF, and Ge slower than Si in H₂O₂.", "The etchant's parts start together, and the cost of bringing them together from a dilute bath is left out."], "members": [{"member": "SiH₃–H", "note": "Associative. Its zero leaves out the coming together of F⁻ and NH₄⁺ from a dilute bath, whose free energy is −6 kJ/mol by ωB97M-V at 1 mol/L, from three waters round each.", "ωB97M-V": 99.1, "PBE0-D3(BJ)": 90.2, "r²SCAN-D4": 85.3, "LC-ωPBE-D3(BJ)": 105.3, "CCSD(T)": 106.0, "ωB97M-V in C-PCM": 90.1}, {"member": "SiF₃–H", "note": "Associative. Its zero leaves out the coming together of F⁻ and NH₄⁺ from a dilute bath, whose free energy is −6 kJ/mol by ωB97M-V at 1 mol/L, from three waters round each.", "ωB97M-V": 67.7, "PBE0-D3(BJ)": 60.6, "r²SCAN-D4": 44.7, "LC-ωPBE-D3(BJ)": 61.7, "CCSD(T)": 78.3, "ωB97M-V in C-PCM": 69.0}], "agreement": {"margin": 4.0, "all methods": {"on_each_member's_sign": {"agree": 2, "disagree": 0}, "on_each_pair's_order": {"agree": 1, "disagree": 0}}, "PBE0-D3(BJ) against ωB97M-V": {"on_each_member's_sign": {"agree": 2, "disagree": 0}, "on_each_pair's_order": {"agree": 1, "disagree": 0}, "mean_difference": -8.0, "mean_absolute_difference_as_percent_of_the_mean_size": 9.6, "mean_absolute_difference_in_changes_between_members_as_percent_of_their_mean_size": 5.7}, "r²SCAN-D4 against ωB97M-V": {"on_each_member's_sign": {"agree": 2, "disagree": 0}, "on_each_pair's_order": {"agree": 1, "disagree": 0}, "mean_difference": -18.4, "mean_absolute_difference_as_percent_of_the_mean_size": 22.1, "mean_absolute_difference_in_changes_between_members_as_percent_of_their_mean_size": 29.3}, "LC-ωPBE-D3(BJ) against ωB97M-V": {"on_each_member's_sign": {"agree": 2, "disagree": 0}, "on_each_pair's_order": {"agree": 1, "disagree": 0}, "mean_difference": 0.1, "mean_absolute_difference_as_percent_of_the_mean_size": 7.3, "mean_absolute_difference_in_changes_between_members_as_percent_of_their_mean_size": 38.9}, "CCSD(T) against ωB97M-V": {"on_each_member's_sign": {"agree": 2, "disagree": 0}, "on_each_pair's_order": {"agree": 1, "disagree": 0}, "mean_difference": 8.75, "mean_absolute_difference_as_percent_of_the_mean_size": 10.5, "mean_absolute_difference_in_changes_between_members_as_percent_of_their_mean_size": 11.8}, "ωB97M-V in C-PCM against ωB97M-V": {"on_each_member's_sign": {"agree": 2, "disagree": 0}, "on_each_pair's_order": {"agree": 1, "disagree": 0}, "mean_difference": -3.85, "mean_absolute_difference_as_percent_of_the_mean_size": 6.2, "mean_absolute_difference_in_changes_between_members_as_percent_of_their_mean_size": 32.8}}}, {"quantity": "the path's highest free energy above the separate reactants at 25 °C, in kJ/mol", "methods_and_checks": ["Each cluster is a free molecule, whose name gives the bond that breaks after a dash, or as atoms 1 and 2 of its SMILES, and one step's rate isn't a film's etch rate. The functionals' values are def2-TZVPD single points by PySCF 2.15.1, in SMD water unless another continuum is named, on B3LYP-D4's structures, which a learned potential proposed, and with B3LYP-D4's vibrations. Any CCSD(T) is Psi4 1.11's DLPNO, with MP2's correction to the basis limit and ωB97M-V's solvation. The separate reactants are the cluster alone, and the etchant with its waters, each at 1 mol/L but for water, which is pure. Every method's barrier is along the path whose top is the lowest found by ωB97M-V, though it may start from a minimum beside that path, and every method's highest free energy is on that same path, which needn't be the lowest by the other methods. These calculations missed their check against measurements. ωB97M-V's barriers are 13 kJ/mol (17%) off on average for molecules in water, and order 49 of 53 clearly different pairs rightly, but its differences are about as far off as the measured ones are large. Against films' etch rates it's 27 kJ/mol (30%) off for Si, Ge and their compounds, and 44 (54%) too low for metals' oxides. It orders only 24 of 35 clear pairs of films rightly, and wrongly makes nitride faster than silica in dilute HF, and Ge slower than Si in H₂O₂.", "The etchant's parts start together, and the cost of bringing them together from a dilute bath is left out."], "members": [{"member": "SiH₃–H", "ωB97M-V": 99.1, "PBE0-D3(BJ)": 90.2, "r²SCAN-D4": 85.3, "LC-ωPBE-D3(BJ)": 105.3, "CCSD(T)": 106.0, "ωB97M-V in C-PCM": 90.1}, {"member": "SiF₃–H", "ωB97M-V": 47.8, "PBE0-D3(BJ)": 43.9, "r²SCAN-D4": 36.2, "LC-ωPBE-D3(BJ)": 48.6, "CCSD(T)": 64.8, "ωB97M-V in C-PCM": 45.7}], "agreement": {"margin": 4.0, "all methods": {"on_each_member's_sign": {"agree": 2, "disagree": 0}, "on_each_pair's_order": {"agree": 1, "disagree": 0}}, "PBE0-D3(BJ) against ωB97M-V": {"on_each_member's_sign": {"agree": 2, "disagree": 0}, "on_each_pair's_order": {"agree": 1, "disagree": 0}, "mean_difference": -6.4, "mean_absolute_difference_as_percent_of_the_mean_size": 8.7, "mean_absolute_difference_in_changes_between_members_as_percent_of_their_mean_size": 9.7}, "r²SCAN-D4 against ωB97M-V": {"on_each_member's_sign": {"agree": 2, "disagree": 0}, "on_each_pair's_order": {"agree": 1, "disagree": 0}, "mean_difference": -12.7, "mean_absolute_difference_as_percent_of_the_mean_size": 17.3, "mean_absolute_difference_in_changes_between_members_as_percent_of_their_mean_size": 4.3}, "LC-ωPBE-D3(BJ) against ωB97M-V": {"on_each_member's_sign": {"agree": 2, "disagree": 0}, "on_each_pair's_order": {"agree": 1, "disagree": 0}, "mean_difference": 3.5, "mean_absolute_difference_as_percent_of_the_mean_size": 4.8, "mean_absolute_difference_in_changes_between_members_as_percent_of_their_mean_size": 10.5}, "CCSD(T) against ωB97M-V": {"on_each_member's_sign": {"agree": 2, "disagree": 0}, "on_each_pair's_order": {"agree": 1, "disagree": 0}, "mean_difference": 12.0, "mean_absolute_difference_as_percent_of_the_mean_size": 16.3, "mean_absolute_difference_in_changes_between_members_as_percent_of_their_mean_size": 19.7}, "ωB97M-V in C-PCM against ωB97M-V": {"on_each_member's_sign": {"agree": 2, "disagree": 0}, "on_each_pair's_order": {"agree": 1, "disagree": 0}, "mean_difference": -5.55, "mean_absolute_difference_as_percent_of_the_mean_size": 7.6, "mean_absolute_difference_in_changes_between_members_as_percent_of_their_mean_size": 13.5}}}]}